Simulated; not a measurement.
{"material": "R-3m RbLuO₂(10-14) on C2/c MgGeO₃(11-1)", "family": "junctions of semiconductors and insulators", "design": {"substrate": "MgGeO3", "film": "RbLuO2", "fit": 1}, "method": "One abrupt interface between two stoichiometric slabs in vacuum, at 0 K, with the film strained to the substrate. Indices are on the axes of each space group's standard setting. Each crystal was relaxed beforehand in r²SCAN+rVV10 in VASP. The learned potential PET-MAD ranked its faces and endings, and with D3 chose the arrangement, and but for magnetic metals and some other magnets set the film's thinning and inner displacements and each slab's far face, which DFT holds as they are. r²SCAN+rVV10 in our DFT code (PAW, 480 eV, dipole correction) relaxed up to 6 Å on each side of the interface, and the same atoms of each slab alone, for up to three pairs of endings. The values are those of the pair with the highest work of separation less the cost of its two cuts, which is the potential's less what the bare slabs gain in DFT. Band edges are those of the unstrained bulk crystals in HSE06, plus any spin–orbit shift from r²SCAN in VASP, lined up by the atoms' potentials in each slab's middle, and followed to the interface along any field there.", "check_against_measurements": {"summary": "The valence offsets were compared with published measurements on 103 pairs, whatever face was measured, and the conduction offsets on 40, many of them derived from measured gaps. They were 0.91 and 0.93 eV off (root mean square). Half of the valence offsets were within 0.38 eV, but 19 missed by over 1 eV, and the worst by 3.9 eV. Sorted afterwards, those with a face that is said to be made neutral by a partly filled plane, or with a warning of a field, did no better than predicting no change, and those with a gap of over 6 eV were about 1.2 eV off. The work and the dipole are unchecked. About a fifth of the library was added after this comparison: most of its magnets, ordered alloys and semimetals, every crystal of over 24 atoms, and those with Pr, Nd or a noble gas.", "properties": {"valence offset": {"bar": "missed, with a mean error in a change of 0.92 eV, against a bar of 0.35 and 1.76 for predicting no change", "least_change_taken_as_resolved": "0.95 eV"}, "conduction offset": {"bar": "missed, with a mean error in a change of 0.70 eV, against a bar of 0.35 and 1.42 for predicting no change", "least_change_taken_as_resolved": "0.95 eV"}}}, "known_limit": "Where our DFT code holds a lanthanide's 4f shell in the core, it uses pslibrary's PAW files with an added f projector. That projector was set by agreement with VASP, so a repeat in VASP isn't wholly independent.", "warnings": ["The 4f electrons of Lu are held in the core, as for a trivalent atom, by pslibrary's PAW files with an added f projector that was set by agreement with VASP.", "Nothing tests how far the two crystals would react in time, or whether this interface could be grown. Other faces, endings or oxygen contents can give very different values."], "caution": "Some of these results are doubtful; see the notes after them.", "substrate": {"formula": "MgGeO3", "space_group": "C2/c", "lattice_lengths_A": [9.559, 8.865, 5.145], "face": "(11-1)", "cells_in_the_ending": 1, "outer_planes_before_relaxing": "GeO, MgO at 0.7 Å, GeO₂ at 1.3 Å, O₂ at 1.9 Å (the cut goes through a plane of Ge₂O₂, and leaves it partly filled, with GeO)", "on_the_relaxed_bare_face": "each element's outermost atom lies at a depth of 0.0 Å for O, 0.5 Å for Mg and 0.7 Å for Ge", "hse06_gap_eV": 4.59, "r2scan_rvv10_gap_without_spin_orbit_coupling_eV": 3.4, "spin_orbit_coupling_included": true, "bare_ionisation_energy_eV": 8.29, "bare_electron_affinity_eV": 3.7}, "film": {"formula": "RbLuO2", "space_group": "R-3m", "lattice_lengths_A": [3.366, 3.366, 19.334], "face": "(10-14)", "cells_in_the_ending": 1, "outer_planes_before_relaxing": "RbLuO, O at 0.5 Å, RbLuO at 2.7 Å", "on_the_relaxed_bare_face": "each element's outermost atom lies at a depth of 0.0 Å for Rb, 0.3 Å for O and 0.5 Å for Lu", "note": "The lattice lengths are the unstrained crystal's, and the bare levels the strained film's.", "hse06_gap_eV": 5.17, "r2scan_rvv10_gap_without_spin_orbit_coupling_eV": 4.17, "spin_orbit_coupling_included": true, "bare_ionisation_energy_eV": 4.73, "bare_electron_affinity_eV": -0.44}, "fit": "2 cells of RbLuO₂(10-14) on 1 of MgGeO₃(11-1), with [1-210] along [1-10], in 50.5 Å² and 164 atoms; the film is strained by +3.2% and −3.4% in the plane and −0.1% along its normal", "values": {"valence_offset_eV": 0.25, "conduction_offset_eV": 0.83, "work_of_separation_J_per_m2": 1.78, "shortest_distance_across_A": 1.79, "interface_dipole_eV": -3.31, "alignment": "staggered (type II), with the lower conduction edge in MgGeO₃ and the higher valence edge in RbLuO₂"}, "standard_errors": {}, "definitions": {"valence_offset_eV": "The film's valence edge less the substrate's.", "conduction_offset_eV": "The film's conduction edge less the substrate's.", "work_of_separation_J_per_m2": "The energy to part the interface into two relaxed slabs, with the film still strained.", "shortest_distance_across_A": "The shortest distance between an atom of the substrate and one of the film.", "interface_dipole_eV": "How far joining raises the film's levels against the substrate's, from where a common vacuum level puts them."}, "search": ["the learned potential PET-MAD, with D3's dispersion, relaxed 32 placings, and has a work of separation of 1.75 J/m² for this one", "MgGeO₃ ends, before relaxing and in one cell of its face, in GeO, MgO at 0.7 Å, GeO₂ at 1.3 Å, O₂ at 1.9 Å (the cut goes through a plane of Ge₂O₂, and leaves it partly filled, with GeO)", "RbLuO₂ ends, before relaxing and in one cell of its face, in RbLuO, O at 0.5 Å, RbLuO at 2.7 Å"], "other_endings": [], "bonding": "shortest distance across 1.79 Å (O–Ge, the film's atom first); contacts within 1.17 times their covalent radii and 0.7 Å of both atoms' shortest: O–Ge 2.0 per nm² at 1.79 Å, O–Mg 2.0 per nm² at 2.09 Å, Lu–O 4.0 per nm² at 2.26–2.94 Å, Rb–O 7.9 per nm² at 2.73–2.96 Å", "structure": {"cell_A": [[6.518, 0.0, 0.0], [0.194, 7.746, 0.0], [0.0, 0.0, 56.0]], "symbols": "O Ge O Mg O O Ge O O Mg Mg O O Ge O O Mg O O Ge Ge O O Mg O O Ge O O Mg Mg O O Ge O O Mg O O Ge Ge O O Mg O O Ge O O Mg Mg O O Ge O O Mg O O Ge Ge O O Mg O O Ge O O Mg Mg O O Ge O O Mg O O Ge Ge O O Mg O O Ge O O Mg Mg O O Ge O O Mg O Ge O O Rb Lu O O Rb Lu O O Rb Lu O O Rb Lu O O Rb Lu O O Rb Lu O O Rb Lu O O Rb Lu O O Rb Lu O O Rb Lu O O Rb Lu O O Rb Lu O O Rb Lu O O Rb Lu O O Rb Lu O O Rb Lu O", "substrate_atoms": 100, "positions_from_the_learned_potential_A": [[1.68, 5.55, 7.56], [1.19, 3.92, 8.28], [2.55, 3.04, 7.71], [4.29, 3.78, 8.05], [6.07, 4.42, 8.1], [3.2, 0.27, 8.1], [2.7, 6.55, 8.53], [0.54, 2.02, 8.96], [3.96, 5.46, 9.08], [5.9, 6.15, 9.25], [2.56, 1.68, 9.23], [4.33, 2.67, 9.72], [1.45, 6.85, 9.84], [5.74, 1.67, 10.04], [5.25, 0.05, 10.3], [1.73, 4.05, 10.2], [3.77, 4.41, 10.78], [5.75, 5.1, 11.03], [2.49, 1.11, 11.33], [0.5, 4.01, 11.46], [1.96, 7.21, 11.5], [6.37, 2.36, 11.65], [3.24, 6.09, 11.9], [5.23, 6.8, 12.09], [0.62, 7.35, 12.55], [3.63, 3.45, 12.51], [3.27, 1.82, 12.79], [1.03, 4.45, 13.11], [4.48, 0.65, 13.25], [6.46, 1.31, 13.49], [3.06, 4.98, 13.66], [5.03, 5.64, 13.9], [1.97, 1.84, 14.04], [6.24, 4.48, 14.36], [5.79, 2.84, 14.61], [2.57, 6.67, 14.65], [4.47, 7.27, 15.03], [6.27, 0.19, 15.26], [3.16, 3.95, 15.56], [1.21, 6.83, 15.68], [2.46, 2.29, 15.72], [0.51, 5.17, 15.84], [3.74, 1.18, 16.14], [5.72, 1.84, 16.37], [1.1, 2.45, 16.75], [4.4, 6.27, 16.79], [3.96, 4.64, 17.03], [1.71, 7.28, 17.36], [5.17, 3.48, 17.5], [0.62, 4.13, 17.74], [3.55, 0.06, 17.91], [5.52, 0.72, 18.14], [2.65, 4.66, 18.29], [0.41, 7.3, 18.61], [6.48, 5.67, 18.86], [3.06, 1.75, 18.9], [4.96, 2.35, 19.27], [0.43, 3.02, 19.5], [3.85, 6.77, 19.81], [1.71, 1.91, 19.92], [3.15, 5.11, 19.97], [1.0, 0.25, 20.08], [4.42, 4.0, 20.39], [6.41, 4.67, 20.62], [1.79, 5.27, 20.99], [4.89, 1.35, 21.03], [4.64, 7.46, 21.28], [2.2, 2.36, 21.6], [5.85, 6.3, 21.75], [1.31, 6.96, 21.98], [4.23, 2.89, 22.15], [6.21, 3.54, 22.39], [3.33, 7.49, 22.53], [0.89, 2.39, 22.86], [0.48, 0.76, 23.13], [3.75, 4.59, 23.15], [5.66, 5.15, 23.52], [1.11, 5.84, 23.77], [4.38, 1.85, 24.05], [2.38, 4.72, 24.15], [3.63, 0.23, 24.18], [1.69, 3.07, 24.33], [5.1, 6.86, 24.62], [0.58, 7.54, 24.88], [2.32, 0.31, 25.28], [5.56, 4.13, 25.33], [5.04, 2.5, 25.64], [2.87, 5.15, 25.85], [6.31, 1.37, 26.14], [1.84, 2.07, 26.31], [4.89, 5.76, 26.24], [0.34, 6.32, 26.62], [3.78, 2.45, 26.82], [1.55, 5.14, 27.05], [1.06, 3.59, 27.51], [4.69, 7.04, 27.81], [6.38, 0.11, 27.89], [1.72, 0.89, 27.93], [3.15, 7.56, 28.39], [2.32, 5.93, 28.46], [1.79, 1.69, 48.14], [3.5, 6.98, 48.44], [3.42, 3.08, 47.86], [1.8, 4.65, 47.78], [3.43, 3.26, 45.73], [1.68, 0.8, 45.56], [1.8, 4.8, 45.55], [3.44, 6.28, 45.29], [1.8, 4.81, 43.28], [3.35, 2.47, 43.03], [3.45, 6.35, 43.02], [1.64, 0.13, 42.77], [3.47, 6.36, 40.79], [1.76, 4.02, 40.53], [1.66, 0.15, 40.52], [3.31, 1.68, 40.27], [1.69, 0.17, 38.29], [3.43, 5.57, 38.04], [3.33, 1.7, 38.03], [1.72, 3.23, 37.78], [3.35, 1.72, 35.8], [1.84, 7.12, 35.54], [1.74, 3.25, 35.53], [3.38, 4.78, 35.28], [1.75, 3.32, 33.29], [3.32, 1.09, 32.83], [3.39, 4.79, 33.04], [1.75, 6.33, 32.78], [3.43, 4.87, 30.85], [5.14, 3.11, 29.05], [5.04, 6.31, 30.61], [3.18, 0.03, 30.16], [5.05, 1.69, 48.14], [0.24, 6.98, 48.44], [0.16, 3.08, 47.86], [5.06, 4.65, 47.78], [0.17, 3.26, 45.73], [4.94, 0.8, 45.56], [5.06, 4.8, 45.55], [0.18, 6.28, 45.29], [5.06, 4.81, 43.28], [0.09, 2.47, 43.03], [0.19, 6.35, 43.02], [4.9, 0.13, 42.77], [0.21, 6.36, 40.79], [5.02, 4.02, 40.53], [4.92, 0.15, 40.52], [0.05, 1.68, 40.27], [4.94, 0.17, 38.29], [0.17, 5.57, 38.04], [0.07, 1.7, 38.03], [4.98, 3.23, 37.78], [0.09, 1.72, 35.8], [5.1, 7.12, 35.54], [5.0, 3.25, 35.53], [0.13, 4.78, 35.28], [5.01, 3.33, 33.33], [0.05, 1.11, 32.72], [6.63, 4.78, 33.06], [5.04, 6.37, 32.74], [6.61, 4.84, 30.82], [1.84, 2.72, 29.99], [1.7, 6.23, 30.62], [6.64, 7.63, 29.97]], "relaxed_positions_A": [[1.68, 5.55, 7.56], [1.19, 3.92, 8.28], [2.55, 3.04, 7.71], [4.29, 3.78, 8.05], [6.07, 4.42, 8.1], [3.2, 0.27, 8.1], [2.7, 6.55, 8.53], [0.54, 2.02, 8.96], [3.96, 5.46, 9.08], [5.9, 6.15, 9.25], [2.56, 1.68, 9.23], [4.33, 2.67, 9.72], [1.45, 6.85, 9.84], [5.74, 1.67, 10.04], [5.25, 0.05, 10.3], [1.73, 4.05, 10.2], [3.77, 4.41, 10.78], [5.75, 5.1, 11.03], [2.49, 1.11, 11.33], [0.5, 4.01, 11.46], [1.96, 7.21, 11.5], [6.37, 2.36, 11.65], [3.24, 6.09, 11.9], [5.23, 6.8, 12.09], [0.62, 7.35, 12.55], [3.63, 3.45, 12.51], [3.27, 1.82, 12.79], [1.03, 4.45, 13.11], [4.48, 0.65, 13.25], [6.46, 1.31, 13.49], [3.06, 4.98, 13.66], [5.03, 5.64, 13.9], [1.97, 1.84, 14.04], [6.24, 4.48, 14.36], [5.79, 2.84, 14.61], [2.57, 6.67, 14.65], [4.47, 7.27, 15.03], [6.27, 0.19, 15.26], [3.16, 3.95, 15.56], [1.21, 6.83, 15.68], [2.46, 2.29, 15.72], [0.51, 5.17, 15.84], [3.74, 1.18, 16.14], [5.72, 1.84, 16.37], [1.1, 2.45, 16.75], [4.4, 6.27, 16.79], [3.96, 4.64, 17.03], [1.71, 7.28, 17.36], [5.17, 3.48, 17.5], [0.62, 4.13, 17.74], [3.55, 0.06, 17.91], [5.52, 0.72, 18.14], [2.65, 4.66, 18.29], [0.41, 7.3, 18.61], [6.48, 5.67, 18.86], [3.06, 1.75, 18.9], [4.96, 2.35, 19.27], [0.43, 3.02, 19.5], [3.85, 6.77, 19.81], [1.71, 1.91, 19.92], [3.15, 5.11, 19.97], [1.0, 0.25, 20.08], [4.42, 4.0, 20.39], [6.41, 4.67, 20.62], [1.79, 5.27, 20.99], [4.89, 1.35, 21.03], [4.64, 7.46, 21.28], [2.2, 2.36, 21.6], [5.85, 6.3, 21.75], [1.31, 6.96, 21.98], [4.23, 2.89, 22.15], [6.21, 3.54, 22.39], [3.33, 7.49, 22.53], [0.89, 2.39, 22.86], [0.48, 0.75, 23.13], [3.75, 4.58, 23.14], [5.66, 5.16, 23.53], [1.12, 5.84, 23.76], [4.39, 1.85, 24.05], [2.39, 4.72, 24.15], [3.63, 0.24, 24.19], [1.69, 3.07, 24.33], [5.1, 6.86, 24.62], [0.58, 7.53, 24.89], [2.32, 0.31, 25.27], [5.56, 4.13, 25.33], [5.04, 2.5, 25.66], [2.87, 5.15, 25.85], [6.32, 1.36, 26.14], [1.84, 2.06, 26.33], [4.89, 5.76, 26.24], [0.34, 6.32, 26.62], [3.78, 2.44, 26.83], [1.54, 5.14, 27.06], [1.05, 3.58, 27.51], [4.69, 7.03, 27.81], [6.38, 0.1, 27.9], [1.72, 0.88, 27.94], [3.14, 7.55, 28.4], [2.31, 5.92, 28.46], [1.78, 1.68, 48.09], [3.5, 6.97, 48.4], [3.41, 3.06, 47.81], [1.79, 4.64, 47.73], [3.42, 3.25, 45.68], [1.68, 0.79, 45.51], [1.8, 4.79, 45.5], [3.43, 6.27, 45.24], [1.8, 4.8, 43.23], [3.34, 2.45, 42.98], [3.44, 6.33, 42.97], [1.63, 0.11, 42.72], [3.46, 6.35, 40.74], [1.75, 4.0, 40.48], [1.66, 0.14, 40.48], [3.3, 1.66, 40.22], [1.68, 0.15, 38.24], [3.42, 5.55, 37.99], [3.32, 1.69, 37.98], [1.71, 3.21, 37.73], [3.35, 1.7, 35.75], [1.83, 7.1, 35.49], [1.73, 3.24, 35.49], [3.38, 4.76, 35.23], [1.74, 3.33, 33.26], [3.31, 1.08, 32.85], [3.38, 4.78, 33.02], [1.74, 6.29, 32.75], [3.43, 4.89, 30.84], [5.13, 3.1, 29.11], [5.04, 6.3, 30.64], [3.17, 0.02, 30.17], [5.04, 1.68, 48.09], [0.24, 6.97, 48.4], [0.15, 3.06, 47.81], [5.05, 4.64, 47.73], [0.16, 3.25, 45.68], [4.93, 0.79, 45.51], [5.06, 4.79, 45.5], [0.18, 6.27, 45.24], [5.05, 4.8, 43.23], [0.08, 2.45, 42.98], [0.18, 6.33, 42.97], [4.89, 0.11, 42.72], [0.2, 6.35, 40.74], [5.01, 4.0, 40.48], [4.92, 0.14, 40.48], [0.04, 1.66, 40.22], [4.94, 0.15, 38.24], [0.16, 5.55, 37.99], [0.07, 1.69, 37.98], [4.97, 3.21, 37.73], [0.09, 1.7, 35.75], [5.09, 7.1, 35.49], [4.99, 3.24, 35.49], [0.12, 4.76, 35.23], [5.0, 3.34, 33.29], [0.04, 1.1, 32.72], [6.63, 4.77, 33.04], [5.03, 6.34, 32.73], [6.61, 4.85, 30.81], [1.84, 2.72, 30.0], [1.69, 6.22, 30.62], [6.63, 7.62, 29.98]], "largest_force_eV_per_A": 0.015}, "notes_on_the_results": {"warnings": ["MgGeO₃'s bare levels, and so the dipole, are those of its partly filled plane, and may be far from a real surface's. So may the line-up, where the crystals hardly bond.", "The joined cell has rearranged, moving an atom of Rb in RbLuO₂ by 1.5 Å, and another search could end elsewhere."]}, "run_times": ["structure search with the learned potential PET-MAD and D3 (164 atoms): 627 s on 16 vCPUs (AMD EPYC).", "r²SCAN+rVV10 potentials and edges of a bulk crystal in our DFT code (20 atoms): 7 s on 16 vCPUs (AMD EPYC).", "HSE06 band edges of a bulk crystal in our DFT code (20 atoms): 10 s on 16 vCPUs (AMD EPYC).", "r²SCAN+rVV10 potentials and edges of a bulk crystal in our DFT code (4 atoms): 2 s on 16 vCPUs (AMD EPYC).", "HSE06 band edges of a bulk crystal in our DFT code (4 atoms): 14 s on 16 vCPUs (AMD EPYC).", "r²SCAN+rVV10 relaxation of a slab in our DFT code, 2 runs (64 to 164 atoms): 137 to 2,320 s each on 16 vCPUs (AMD EPYC).", "r²SCAN+rVV10 single point of a slab in our DFT code, 2 runs (64 to 164 atoms): 160 to 742 s each on 16 vCPUs (AMD EPYC, Intel Xeon).", "r²SCAN+rVV10 relaxation of a slab in our DFT code (100 atoms): 68 s on 16 vCPUs (AMD EPYC).", "r²SCAN+rVV10 single point of a slab in our DFT code (100 atoms): 67 s on 16 vCPUs (AMD EPYC)."]}